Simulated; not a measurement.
{"subject": "Diffusion of Pt along the Σ5 (310)[001] symmetric tilt boundary of Cu (fcc)", "series": ["Solutes and the host's own atoms diffusing along the Σ5 (310)[001] symmetric tilt boundary of Cu (fcc), in which the moving element changes", "Diffusion of Pt along grain boundaries of Cu (fcc), in which the boundary changes", "Diffusion of Pt along the Σ5 (310)[001] symmetric tilt boundary of metals, in which the host changes"], "method": "Plane-wave PAW r²SCAN, at a cutoff of 570 eV, with no spin–orbit coupling, zero-point energy, tunnelling or entropy. The periodic cell has 160 sites and one defect, 9.1 Å from its images. Its size is fixed, as are the atoms at its second boundary, 11.6 Å away. The perfect crystal's cell has 108 sites, and meshes that are about as dense. A learned potential proposed the defect's forms and the hops between them, some of several atoms at once, within about 4.5 Å of the boundary. An optimiser of ours then relaxed on r²SCAN's forces the forms that might be lowest, and the forms and saddles of the lowest routes, aiming at 0.03 eV/Å, on 4 k-points and with a Gaussian smearing of 0.25 eV. Those runs had no spin. It passed by those of the host's hops that the potential, corrected by the case's DFT results, put about 0.3 eV or more under their route's top. Each relaxed hop was traced from end to end, in steps that move no atom by more than about 1 Å, so a short one may have no points but its ends and its top. No frequencies were calculated. Each energy is a single point on 32 k-points, with a search for lower electronic states, extrapolated from a smearing of 0.15 eV. There the program solves a few k-points and interpolates to the rest, and the search's trials take a coarser mesh. The other methods are such single points on r²SCAN's deciding structures, on 32 k-points, scaled to their own volume of Cu: PBEsol (360 eV, lengths × 0.9964) and RPBE (360 eV, lengths × 1.0269). Lengths, charges and moments are r²SCAN's. A route is a chain of hops that carries Pt on without end, at least partly along the named direction, and its migration barrier is its highest point over that defect's lowest form. A guest and its vacancy or extra atom travel together, within about half the cell's width, so routes on which they part are left out. Each activation energy counts from the lowest state in its own cell, so where the boundary binds the mover it can have a higher one than the crystal and still carry more. An activation energy adds the cost of forming that defect from the lowest state of Pt in the same cell, with the host's atoms taken from or given to the perfect crystal.", "known_errors": "In random cases without a gap, a second search, twice as hard and on another potential, changed the easiest direction's value by 0.03 eV on average (2% of the mean value), and by over 0.1 eV in 4 of 32, and the other direction's by 0.02 eV on average (1% of the mean value), and by over 0.1 eV in 3 of 32. In tests, mostly of metals' grain boundaries, a new search in a cell of about twice the area changed the easiest direction's value by 0.15 eV on average (8% of the mean value), and by over 0.1 eV in 7 of 12, and the other direction's by 0.13 eV on average (6% of the mean value), and by over 0.1 eV in 3 of 11. One ordered boundary or interface at 0 K isn't a real one, which is more disordered and has many routes.", "lab_check": "This sort missed its lab check, of activation energies in metals. Differences between guests in one metal were off by 0.41 eV, or 148% of their measured size. Differences between metals' self-diffusion were off by 0.50 eV, or 54% of their measured size. Most guests' measurements are of the triple product, which includes segregation, and were compared with the route's top over the guest in the perfect crystal. The median of three of our higher-energy boundaries stood for a polycrystal. Each was taken in its easiest direction, though a real polycrystal needs the harder ones too.", "clean_boundary": {"method": "r²SCAN", "crystal": "fcc", "sigma": 5, "disorientation_deg": 36.87, "energy_J_m2": 0.972, "excess_volume_A": 0.33, "work_of_separation_J_m2": 2.82, "roomiest_hole_radius_A": 2.03, "roomiest_hole_radius_in_the_bulk_A": 1.79, "repeat_in_coincidence_cells": 1, "found_by": "A search of 1,189 trials on interatomic potentials, ranked by the learned PET-MAD, varied the grains' slide, the boundary's number of atoms and its repeat, at the crystal's composition. r²SCAN relaxed the lowest candidates, and this is the lowest of those that ended soundly, or the simplest that ties with it."}, "in_the_perfect_crystal": [{"defect": "Pt on a site", "searched": {"PET-MAD": {"starts": 5, "forms": 1}, "r²SCAN": {"forms": 1}}, "forms": [{"form": "A", "Pt": {"neighbours_A": {"Cu": [2.57, 2.57, 2.57, 2.57, 2.57, 2.57, 2.57, 2.57, 2.57, 2.57, 2.57, 2.58]}, "next_atom_beyond_those_A": 3.58, "Voronoi_volume_A3": 12.1, "from_the_nearest_Cu_site_A": 0.0, "Bader_charge_e": -0.74}, "over_the_lowest_form_eV": {"r²SCAN": 0.0}}], "lowest_form_over_the_lowest_state_of_Pt_here_eV": {"r²SCAN": 0.0, "PBEsol": 0.0, "RPBE": 0.0}}, {"defect": "Pt in place of Cu, with one Cu vacancy", "searched": {"PET-MAD": {"starts": 20, "forms": 6, "paths": 8}, "r²SCAN": {"forms": 6, "paths": 1}}, "forms": [{"form": "A", "Pt": {"neighbours_A": {"Cu": [2.56, 2.56, 2.57, 2.57, 2.57, 2.57, 2.57, 2.57, 2.58, 2.58, 2.58, 2.58]}, "next_atom_beyond_those_A": 3.58, "Voronoi_volume_A3": 12.0, "from_the_nearest_Cu_site_A": 0.02, "Bader_charge_e": -0.75}, "emptiest_Cu_site_before_it_was_emptied": {"neighbours_A": {"Cu": [2.53, 2.53, 2.53, 2.53, 2.53, 2.53, 2.53, 2.53, 2.53, 2.53, 2.53, 2.53]}, "next_atom_beyond_those_A": 3.58, "Voronoi_volume_A3": 11.4}, "nearest_atom_to_that_site_now_A": 2.5, "Pt_to_that_A": 3.56, "over_the_lowest_form_eV": {"r²SCAN": 0.0}}, {"form": "B", "Pt": {"neighbours_A": {"Cu": [2.54, 2.54, 2.54, 2.54, 2.56, 2.57, 2.59, 2.59, 2.59, 2.59, 2.6]}, "next_atom_beyond_those_A": 3.51, "Voronoi_volume_A3": 13.0, "from_the_nearest_Cu_site_A": 0.06, "Bader_charge_e": -0.71}, "emptiest_Cu_site_before_it_was_emptied": {"neighbours_A": {"Cu": [2.53, 2.53, 2.53, 2.53, 2.53, 2.53, 2.53, 2.53, 2.53, 2.53, 2.53, 2.53]}, "next_atom_beyond_those_A": 3.58, "Voronoi_volume_A3": 11.4}, "nearest_atom_to_that_site_now_A": 2.46, "Pt_to_that_A": 2.46, "over_the_lowest_form_eV": {"r²SCAN": 0.0}}, {"form": "C", "Pt": {"neighbours_A": {"Cu": [2.57, 2.57, 2.57, 2.57, 2.58, 2.58, 2.58, 2.58, 2.58, 2.58, 2.58, 2.58]}, "next_atom_beyond_those_A": 3.58, "Voronoi_volume_A3": 12.1, "from_the_nearest_Cu_site_A": 0.01, "Bader_charge_e": -0.74}, "emptiest_Cu_site_before_it_was_emptied": {"neighbours_A": {"Cu": [2.53, 2.53, 2.53, 2.53, 2.53, 2.53, 2.53, 2.53, 2.53, 2.53, 2.53, 2.53]}, "next_atom_beyond_those_A": 3.58, "Voronoi_volume_A3": 11.4}, "nearest_atom_to_that_site_now_A": 2.48, "Pt_to_that_A": 6.68, "over_the_lowest_form_eV": {"r²SCAN": 0.02}}, {"form": "D", "Pt": {"neighbours_A": {"Cu": [2.57, 2.57, 2.57, 2.57, 2.58, 2.58, 2.58, 2.58, 2.58, 2.58, 2.58, 2.58]}, "next_atom_beyond_those_A": 3.57, "Voronoi_volume_A3": 12.1, "from_the_nearest_Cu_site_A": 0.01, "Bader_charge_e": -0.74}, "emptiest_Cu_site_before_it_was_emptied": {"neighbours_A": {"Cu": [2.53, 2.53, 2.53, 2.53, 2.53, 2.53, 2.53, 2.53, 2.53, 2.53, 2.53, 2.53]}, "next_atom_beyond_those_A": 3.58, "Voronoi_volume_A3": 11.4}, "nearest_atom_to_that_site_now_A": 2.49, "Pt_to_that_A": 5.65, "over_the_lowest_form_eV": {"r²SCAN": 0.04}}], "lowest_form_over_the_lowest_state_of_Pt_here_eV": {"r²SCAN": 1.12, "PBEsol": 1.22, "RPBE": 0.96}, "main_hops": [{"hop": 1, "between_forms": ["B", "B"], "atoms_that_move_A": [["Pt", 2.4]], "Pt_at_the_top": {"neighbours_A": {"Cu": [2.43, 2.43, 2.43, 2.43, 2.72, 2.72, 2.72, 2.72]}, "next_atom_beyond_those_A": 3.3, "Voronoi_volume_A3": 15.0, "Bader_charge_e": -0.6}, "top_over_its_two_ends_eV": {"r²SCAN": [1.19, 1.19]}, "top_over_the_lowest_form_eV": {"r²SCAN": 1.19}}], "lowest_route_in_any_direction": {"hops_in_a_repeat": 5, "repeat_A": 2.53, "highest_hop": 1, "migration_barrier_eV": {"r²SCAN": 1.19, "PBEsol": 1.21, "RPBE": 1.09}}}, {"defect": "Pt as an interstitial, or on a site beside an interstitial Cu atom", "not_calculated": "The learned potential put this defect's forms, and any routes that it found, over 1 eV above another's."}], "at_the_boundary": [{"defect": "Pt on a site", "searched": {"PET-MAD": {"starts": 25, "forms": 9}, "r²SCAN": {"forms": 1}}, "forms": [{"form": "A", "Pt": {"height_A": 0.0, "neighbours_A": {"Cu": [2.62, 2.62, 2.66, 2.66, 2.66, 2.66, 2.83, 2.83, 2.83, 2.83, 2.83, 2.84, 2.87, 2.88]}, "next_atom_beyond_those_A": 3.58, "Voronoi_volume_A3": 14.4, "from_the_nearest_Cu_site_A": 0.02, "Bader_charge_e": -0.6}, "over_the_lowest_form_eV": {"r²SCAN": 0.0}}], "lowest_form_over_the_lowest_state_of_Pt_here_eV": {"r²SCAN": 0.0, "PBEsol": 0.0, "RPBE": 0.0}}, {"defect": "Pt in place of Cu, with one Cu vacancy", "searched": {"PET-MAD": {"starts": 202, "forms": 173, "paths": 277}, "r²SCAN": {"forms": 25, "paths": 19, "further_tops_looked_at": 13}}, "forms": [{"form": "A", "Pt": {"height_A": 0.03, "neighbours_A": {"Cu": [2.59, 2.6, 2.63, 2.65, 2.67, 2.75, 2.78, 2.78, 2.79, 2.81, 2.82, 2.82, 2.83]}, "next_atom_beyond_those_A": 3.52, "Voronoi_volume_A3": 14.4, "from_the_nearest_Cu_site_A": 0.05, "Bader_charge_e": -0.64}, "emptiest_Cu_site_before_it_was_emptied": {"height_A": 1.15, "neighbours_A": {"Cu": [2.29, 2.42, 2.44, 2.44, 2.44, 2.51, 2.52, 2.52, 2.65, 2.65]}, "next_atom_beyond_those_A": 3.43, "Voronoi_volume_A3": 11.9}, "nearest_atom_to_that_site_now_A": 1.93, "Pt_to_that_A": 2.67, "over_the_lowest_form_eV": {"r²SCAN": 0.0}}, {"form": "B", "Pt": {"height_A": 0.01, "neighbours_A": {"Cu": [2.6, 2.63, 2.65, 2.65, 2.67, 2.67, 2.81, 2.81, 2.82, 2.83, 2.83, 2.84, 2.87, 2.87]}, "next_atom_beyond_those_A": 3.51, "Voronoi_volume_A3": 14.3, "from_the_nearest_Cu_site_A": 0.02, "Bader_charge_e": -0.6}, "emptiest_Cu_site_before_it_was_emptied": {"height_A": 1.15, "neighbours_A": {"Cu": [2.29, 2.42, 2.44, 2.44, 2.44, 2.51, 2.52, 2.52, 2.65, 2.65]}, "next_atom_beyond_those_A": 3.43, "Voronoi_volume_A3": 11.9}, "nearest_atom_to_that_site_now_A": 1.95, "Pt_to_that_A": 4.61, "over_the_lowest_form_eV": {"r²SCAN": 0.01}}, {"form": "C", "Pt": {"height_A": 0.0, "neighbours_A": {"Cu": [2.63, 2.65, 2.66, 2.69, 2.7, 2.72, 2.72, 2.73, 2.74, 2.83, 2.83, 2.86, 2.86]}, "next_atom_beyond_those_A": 3.52, "Voronoi_volume_A3": 14.7, "from_the_nearest_Cu_site_A": 0.03, "Bader_charge_e": -0.62}, "emptiest_Cu_site_before_it_was_emptied": {"height_A": 0.0, "neighbours_A": {"Cu": [2.41, 2.41, 2.43, 2.43, 2.43, 2.43, 2.51, 2.51, 2.56, 2.56]}, "next_atom_beyond_those_A": 3.46, "Voronoi_volume_A3": 11.4}, "nearest_atom_to_that_site_now_A": 2.28, "Pt_to_that_A": 2.54, "over_the_lowest_form_eV": {"r²SCAN": 0.1}}, {"form": "D", "Pt": {"height_A": 1.89, "neighbours_A": {"Cu": [2.49, 2.52, 2.52, 2.61, 2.61, 2.63, 2.64, 2.65, 2.69, 2.7, 2.73]}, "next_atom_beyond_those_A": 3.53, "Voronoi_volume_A3": 13.6, "from_the_nearest_Cu_site_A": 0.21, "Bader_charge_e": -0.71}, "emptiest_Cu_site_before_it_was_emptied": {"height_A": 0.0, "neighbours_A": {"Cu": [2.41, 2.41, 2.43, 2.43, 2.43, 2.43, 2.51, 2.51, 2.56, 2.56]}, "next_atom_beyond_those_A": 3.46, "Voronoi_volume_A3": 11.4}, "nearest_atom_to_that_site_now_A": 2.22, "Pt_to_that_A": 2.22, "over_the_lowest_form_eV": {"r²SCAN": 0.37}}, {"form": "E", "Pt": {"height_A": 1.28, "neighbours_A": {"Cu": [2.5, 2.52, 2.53, 2.62, 2.63, 2.67, 2.7, 2.72, 2.74, 2.74, 2.8]}, "next_atom_beyond_those_A": 3.26, "Voronoi_volume_A3": 14.2, "from_the_nearest_Cu_site_A": 0.33, "Bader_charge_e": -0.65}, "emptiest_Cu_site_before_it_was_emptied": {"height_A": 0.0, "neighbours_A": {"Cu": [2.41, 2.41, 2.43, 2.43, 2.43, 2.43, 2.51, 2.51, 2.56, 2.56]}, "next_atom_beyond_those_A": 3.46, "Voronoi_volume_A3": 11.4}, "nearest_atom_to_that_site_now_A": 2.14, "Pt_to_that_A": 2.14, "over_the_lowest_form_eV": {"r²SCAN": 0.38}}, {"form": "F", "Pt": {"height_A": 1.1, "neighbours_A": {"Cu": [2.37, 2.49, 2.5, 2.51, 2.55, 2.58, 2.59, 2.59, 2.67, 2.67]}, "next_atom_beyond_those_A": 3.45, "Voronoi_volume_A3": 12.9, "from_the_nearest_Cu_site_A": 0.08, "Bader_charge_e": -0.74}, "emptiest_Cu_site_before_it_was_emptied": {"height_A": 1.15, "neighbours_A": {"Cu": [2.29, 2.42, 2.44, 2.44, 2.44, 2.51, 2.52, 2.52, 2.65, 2.65]}, "next_atom_beyond_those_A": 3.43, "Voronoi_volume_A3": 11.9}, "nearest_atom_to_that_site_now_A": 1.96, "Pt_to_that_A": 4.24, "over_the_lowest_form_eV": {"r²SCAN": 0.48}}, {"form": "G", "Pt": {"height_A": 0.02, "neighbours_A": {"Cu": [2.47, 2.48, 2.49, 2.49, 2.51, 2.51, 2.54, 2.61, 2.61]}, "next_atom_beyond_those_A": 3.43, "Voronoi_volume_A3": 12.9, "from_the_nearest_Cu_site_A": 0.11, "Bader_charge_e": -0.79}, "emptiest_Cu_site_before_it_was_emptied": {"height_A": 1.15, "neighbours_A": {"Cu": [2.29, 2.42, 2.44, 2.44, 2.44, 2.51, 2.52, 2.52, 2.65, 2.65]}, "next_atom_beyond_those_A": 3.43, "Voronoi_volume_A3": 11.9}, "nearest_atom_to_that_site_now_A": 1.97, "Pt_to_that_A": 2.6, "over_the_lowest_form_eV": {"r²SCAN": 0.49}}, {"form": "H", "Pt": {"height_A": 0.21, "neighbours_A": {"Cu": [2.48, 2.48, 2.53, 2.57, 2.57, 2.61, 2.61, 2.68, 2.72, 2.79]}, "next_atom_beyond_those_A": 3.3, "Voronoi_volume_A3": 13.7, "from_the_nearest_Cu_site_A": 0.41, "Bader_charge_e": -0.73}, "emptiest_Cu_site_before_it_was_emptied": {"height_A": 2.1, "neighbours_A": {"Cu": [2.41, 2.42, 2.51, 2.51, 2.53, 2.53, 2.55, 2.55, 2.55, 2.55, 2.83, 2.83]}, "next_atom_beyond_those_A": 3.56, "Voronoi_volume_A3": 11.8}, "nearest_atom_to_that_site_now_A": 1.89, "Pt_to_that_A": 2.07, "over_the_lowest_form_eV": {"r²SCAN": 0.61}}, {"form": "I", "Pt": {"height_A": 1.1, "neighbours_A": {"Cu": [2.37, 2.5, 2.5, 2.51, 2.54, 2.6, 2.6, 2.61, 2.68, 2.72]}, "next_atom_beyond_those_A": 3.46, "Voronoi_volume_A3": 13.0, "from_the_nearest_Cu_site_A": 0.06, "Bader_charge_e": -0.73}, "emptiest_Cu_site_before_it_was_emptied": {"height_A": 0.0, "neighbours_A": {"Cu": [2.41, 2.41, 2.43, 2.43, 2.43, 2.43, 2.51, 2.51, 2.56, 2.56]}, "next_atom_beyond_those_A": 3.46, "Voronoi_volume_A3": 11.4}, "nearest_atom_to_that_site_now_A": 2.26, "Pt_to_that_A": 4.37, "over_the_lowest_form_eV": {"r²SCAN": 0.64}}, {"form": "J", "Pt": {"height_A": 0.13, "neighbours_A": {"Cu": [2.46, 2.48, 2.52, 2.55, 2.56, 2.6, 2.61, 2.63, 2.75, 2.91]}, "next_atom_beyond_those_A": 3.28, "Voronoi_volume_A3": 14.2, "from_the_nearest_Cu_site_A": 0.34, "Bader_charge_e": -0.71}, "emptiest_Cu_site_before_it_was_emptied": {"height_A": 1.56, "neighbours_A": {"Cu": [2.43, 2.43, 2.52, 2.52, 2.53, 2.53, 2.53, 2.55, 2.55, 2.56, 2.82, 3.13]}, "next_atom_beyond_those_A": 3.55, "Voronoi_volume_A3": 12.2}, "nearest_atom_to_that_site_now_A": 2.08, "Pt_to_that_A": 2.11, "over_the_lowest_form_eV": {"r²SCAN": 0.68}}], "lowest_form_over_the_lowest_state_of_Pt_here_eV": {"r²SCAN": 0.69, "PBEsol": 0.76, "RPBE": 0.58}, "main_hops": [{"hop": 1, "between_forms": ["one that isn't listed", "one that isn't listed"], "atoms_that_move_A": [["Cu", 2.13]], "Cu_at_the_top": {"height_A": 1.73, "neighbours_A": {"Cu": [2.29, 2.43, 2.49, 2.52, 2.63, 2.7, 2.79], "Pt": [2.47]}, "next_atom_beyond_those_A": 3.25, "Voronoi_volume_A3": 14.3, "Bader_charge_e": 0.1}, "top_over_the_lowest_form_eV": {"r²SCAN": 0.82}}, {"hop": 2, "between_forms": ["E", "J"], "atoms_that_move_A": [["Pt", 1.82]], "Pt_at_the_top": {"height_A": 0.52, "neighbours_A": {"Cu": [2.45, 2.47, 2.49, 2.6, 2.62, 2.63, 2.67, 2.84, 2.93]}, "next_atom_beyond_those_A": 3.13, "Voronoi_volume_A3": 15.2, "Bader_charge_e": -0.63}, "top_over_its_two_ends_eV": {"r²SCAN": [0.49, 0.19]}, "top_over_the_lowest_form_eV": {"r²SCAN": 0.87}}, {"hop": 3, "between_forms": ["G", "J"], "atoms_that_move_A": [["Cu", 2.6]], "Cu_at_the_top": {"height_A": 1.1, "neighbours_A": {"Cu": [2.31, 2.35, 2.45, 2.55, 2.64, 2.73, 2.88], "Pt": [2.48]}, "next_atom_beyond_those_A": 3.06, "Voronoi_volume_A3": 14.2, "Bader_charge_e": 0.08}, "top_over_its_two_ends_eV": {"r²SCAN": [0.39, 0.2]}, "top_over_the_lowest_form_eV": {"r²SCAN": 0.89}}, {"hop": 4, "between_forms": ["D", "H"], "atoms_that_move_A": [["Pt", 1.87]], "Pt_at_the_top": {"height_A": 0.93, "neighbours_A": {"Cu": [2.46, 2.46, 2.53, 2.53, 2.54]}, "next_atom_beyond_those_A": 2.88, "Voronoi_volume_A3": 15.1, "Bader_charge_e": -0.64}, "top_over_its_two_ends_eV": {"r²SCAN": [0.57, 0.33]}, "top_over_the_lowest_form_eV": {"r²SCAN": 0.94}}, {"hop": 5, "between_forms": ["one that isn't listed", "one that isn't listed"], "atoms_that_move_A": [["Cu", 2.06]], "Cu_at_the_top": {"height_A": 1.82, "neighbours_A": {"Cu": [2.32, 2.41, 2.41, 2.46, 2.5]}, "next_atom_beyond_those_A": 2.77, "Voronoi_volume_A3": 14.3, "Bader_charge_e": 0.04}, "top_over_the_lowest_form_eV": {"r²SCAN": 0.97}}, {"hop": 6, "between_forms": ["one that isn't listed", "one that isn't listed"], "atoms_that_move_A": [["Cu", 1.97]], "Cu_at_the_top": {"height_A": 1.09, "neighbours_A": {"Cu": [2.35, 2.35, 2.52, 2.52, 2.76, 2.87], "Pt": [2.52]}, "next_atom_beyond_those_A": 3.08, "Voronoi_volume_A3": 14.8, "Bader_charge_e": 0.12}, "top_over_the_lowest_form_eV": {"r²SCAN": 1.0}}, {"hop": 7, "between_forms": ["one that isn't listed", "one that isn't listed"], "atoms_that_move_A": [["Cu", 2.07]], "Cu_at_the_top": {"height_A": 0.96, "neighbours_A": {"Cu": [2.37, 2.38, 2.44, 2.46, 2.46]}, "next_atom_beyond_those_A": 2.95, "Voronoi_volume_A3": 14.7, "Bader_charge_e": 0.05}, "top_over_the_lowest_form_eV": {"r²SCAN": 1.04}}, {"hop": 8, "between_forms": ["F", "I"], "atoms_that_move_A": [["Cu", 2.33], ["Cu", 2.31]], "Cu_at_the_top": {"height_A": 1.15, "neighbours_A": {"Cu": [2.29, 2.39, 2.39, 2.47, 2.48, 2.54, 2.55, 2.6, 2.68, 2.69]}, "next_atom_beyond_those_A": 3.4, "Voronoi_volume_A3": 12.1, "Bader_charge_e": -0.07}, "top_over_its_two_ends_eV": {"r²SCAN": [0.6, 0.44]}, "top_over_the_lowest_form_eV": {"r²SCAN": 1.08}}], "lowest_route_along_[001]": {"hops_in_a_repeat": 10, "repeat_A": {"[001]": 3.58, "[1-30]": 0.0}, "highest_hop": 3, "migration_barrier_eV": {"r²SCAN": 0.89, "PBEsol": 0.94, "RPBE": 0.72}}, "lowest_route_along_[1-30]": {"hops_in_a_repeat": 21, "repeat_A": {"[001]": 0.0, "[1-30]": 5.65}, "highest_hop": 8, "migration_barrier_eV": {"r²SCAN": 1.08, "PBEsol": 1.11, "RPBE": 0.84}}}, {"defect": "Pt as an interstitial, or on a site beside an interstitial Cu atom", "searched": {"PET-MAD": {"starts": 132, "forms": 51, "paths": 401}, "r²SCAN": {"forms": 10, "paths": 7, "further_tops_looked_at": 2}}, "forms": [{"form": "A", "Pt": {"height_A": 0.0, "neighbours_A": {"Cu": [2.64, 2.64, 2.66, 2.66, 2.66, 2.66, 2.84, 2.84, 2.85, 2.85, 2.88, 2.89, 2.89, 2.89]}, "next_atom_beyond_those_A": 3.52, "Voronoi_volume_A3": 14.6, "from_the_nearest_Cu_site_A": 0.05, "Bader_charge_e": -0.58}, "Cu_atom_farthest_off_a_site": {"height_A": 0.0, "neighbours_A": {"Cu": [2.3, 2.31, 2.31, 2.35, 2.35, 2.35, 2.35, 2.52, 2.53, 2.75, 2.76]}, "next_atom_beyond_those_A": 3.77, "Voronoi_volume_A3": 10.3, "from_the_nearest_Cu_site_A": 1.93}, "Pt_to_that_A": 3.77, "host_atoms_well_off_their_sites": 1, "over_the_lowest_form_eV": {"r²SCAN": 0.0}}, {"form": "B", "Pt": {"height_A": 0.0, "neighbours_A": {"Cu": [2.58, 2.61, 2.63, 2.63, 2.64, 2.64, 2.78, 2.78, 2.79, 2.8, 2.85, 2.85, 2.98, 2.98]}, "next_atom_beyond_those_A": 3.55, "Voronoi_volume_A3": 14.1, "from_the_nearest_Cu_site_A": 0.08, "Bader_charge_e": -0.62}, "Cu_atom_farthest_off_a_site": {"height_A": 0.0, "neighbours_A": {"Cu": [2.31, 2.31, 2.31, 2.33, 2.33, 2.34, 2.34, 2.47, 2.54, 2.77, 2.78]}, "next_atom_beyond_those_A": 3.74, "Voronoi_volume_A3": 10.2, "from_the_nearest_Cu_site_A": 1.95}, "Pt_to_that_A": 4.17, "host_atoms_well_off_their_sites": 1, "over_the_lowest_form_eV": {"r²SCAN": 0.02}}, {"form": "C", "Pt": {"height_A": 1.69, "neighbours_A": {"Cu": [2.45, 2.5, 2.51, 2.51, 2.54, 2.54, 2.57, 2.58, 2.63, 2.71, 2.71, 2.89]}, "next_atom_beyond_those_A": 3.36, "Voronoi_volume_A3": 12.2, "from_the_nearest_Cu_site_A": 0.14, "Bader_charge_e": -0.71}, "Cu_atom_farthest_off_a_site": {"height_A": 0.25, "neighbours_A": {"Cu": [2.29, 2.3, 2.32, 2.33, 2.39, 2.39, 2.5, 2.62, 2.63], "Pt": [2.45]}, "next_atom_beyond_those_A": 3.09, "Voronoi_volume_A3": 10.6, "from_the_nearest_Cu_site_A": 1.89}, "Pt_to_that_A": 2.45, "host_atoms_well_off_their_sites": 1, "over_the_lowest_form_eV": {"r²SCAN": 0.52}}, {"form": "D", "Pt": {"height_A": 1.13, "neighbours_A": {"Cu": [2.44, 2.46, 2.46, 2.48, 2.52, 2.58, 2.59, 2.61, 2.65, 2.83, 2.83]}, "next_atom_beyond_those_A": 3.27, "Voronoi_volume_A3": 12.7, "from_the_nearest_Cu_site_A": 0.26, "Bader_charge_e": -0.72}, "Cu_atom_farthest_off_a_site": {"height_A": 0.14, "neighbours_A": {"Cu": [2.29, 2.31, 2.33, 2.34, 2.35, 2.35, 2.49, 2.58, 2.65, 2.99], "Pt": [2.46]}, "next_atom_beyond_those_A": 3.69, "Voronoi_volume_A3": 10.5, "from_the_nearest_Cu_site_A": 1.95}, "Pt_to_that_A": 2.46, "host_atoms_well_off_their_sites": 1, "over_the_lowest_form_eV": {"r²SCAN": 0.55}}, {"form": "E", "Pt": {"height_A": 0.43, "neighbours_A": {"Cu": [2.41, 2.42, 2.46, 2.5, 2.52, 2.54, 2.54, 2.59, 2.64, 2.67]}, "next_atom_beyond_those_A": 3.18, "Voronoi_volume_A3": 12.4, "from_the_nearest_Cu_site_A": 1.82, "Bader_charge_e": -0.73}, "host_atoms_well_off_their_sites": 1, "over_the_lowest_form_eV": {"r²SCAN": 0.99}}, {"form": "F", "Pt": {"height_A": 1.65, "neighbours_A": {"Cu": [2.44, 2.46, 2.48, 2.52, 2.54, 2.55, 2.6, 2.61, 2.67, 2.73, 2.97]}, "next_atom_beyond_those_A": 3.4, "Voronoi_volume_A3": 12.9, "from_the_nearest_Cu_site_A": 1.4, "Bader_charge_e": -0.71}, "host_atoms_well_off_their_sites": 3, "over_the_lowest_form_eV": {"r²SCAN": 0.99}}], "lowest_form_over_the_lowest_state_of_Pt_here_eV": {"r²SCAN": 0.31, "PBEsol": 0.31, "RPBE": 0.29}, "main_hops": [{"hop": 1, "between_forms": ["D", "E"], "atoms_that_move_A": [["Pt", 1.72], ["Cu", 1.58]], "Pt_at_the_top": {"height_A": 0.43, "neighbours_A": {"Cu": [2.41, 2.42, 2.46, 2.5, 2.52, 2.54, 2.54, 2.59, 2.64, 2.67]}, "next_atom_beyond_those_A": 3.18, "Voronoi_volume_A3": 12.4, "Bader_charge_e": -0.73}, "top": "Its higher end, as no barrier was found between the two.", "top_over_its_two_ends_eV": {"r²SCAN": [0.43, 0.0]}, "top_over_the_lowest_form_eV": {"r²SCAN": 0.99}}, {"hop": 2, "between_forms": ["D", "D"], "atoms_that_move_A": [["Cu", 2.07], ["Cu", 2.07]], "Cu_at_the_top": {"height_A": 0.69, "neighbours_A": {"Cu": [2.3, 2.32, 2.37, 2.43, 2.5, 2.53, 2.7, 2.83], "Pt": [2.4]}, "next_atom_beyond_those_A": 2.9, "Voronoi_volume_A3": 11.9, "Bader_charge_e": 0.04}, "top_over_its_two_ends_eV": {"r²SCAN": [0.52, 0.52]}, "top_over_the_lowest_form_eV": {"r²SCAN": 1.08}}, {"hop": 3, "between_forms": ["one that isn't listed", "D"], "atoms_that_move_A": [["Cu", 2.03], ["Cu", 1.76], ["Pt", 1.36]], "Pt_at_the_top": {"height_A": 1.19, "neighbours_A": {"Cu": [2.42, 2.48, 2.5, 2.53, 2.57, 2.64, 2.7, 2.71, 2.85, 2.96, 3.01]}, "next_atom_beyond_those_A": 3.22, "Voronoi_volume_A3": 13.9, "Bader_charge_e": -0.64}, "top_over_the_lowest_form_eV": {"r²SCAN": 1.1}}, {"hop": 4, "between_forms": ["one that isn't listed", "E"], "atoms_that_move_A": [["Cu", 1.48], ["Cu", 1.39], ["Cu", 1.24], ["Cu", 0.95], ["Pt", 0.94]], "Pt_at_the_top": {"height_A": 0.65, "neighbours_A": {"Cu": [2.44, 2.45, 2.46, 2.51, 2.53, 2.55, 2.58, 2.58, 2.59, 2.64, 2.99, 3.02]}, "next_atom_beyond_those_A": 3.63, "Voronoi_volume_A3": 12.3, "Bader_charge_e": -0.74}, "top_over_the_lowest_form_eV": {"r²SCAN": 1.12}}, {"hop": 5, "between_forms": ["F", "one that isn't listed"], "atoms_that_move_A": [["Cu", 1.39], ["Pt", 1.39], ["Cu", 1.29], ["Cu", 0.95]], "Pt_at_the_top": {"height_A": 1.87, "neighbours_A": {"Cu": [2.45, 2.45, 2.46, 2.48, 2.54, 2.6, 2.63, 2.63, 2.68]}, "next_atom_beyond_those_A": 2.95, "Voronoi_volume_A3": 13.1, "Bader_charge_e": -0.7}, "top_over_the_lowest_form_eV": {"r²SCAN": 1.15}}, {"hop": 6, "between_forms": ["C", "F"], "atoms_that_move_A": [["Cu", 1.39], ["Pt", 1.33], ["Cu", 1.23], ["Cu", 1.0]], "Pt_at_the_top": {"height_A": 1.58, "neighbours_A": {"Cu": [2.47, 2.48, 2.49, 2.49, 2.49, 2.51, 2.52, 2.66, 2.71, 2.84, 3.07]}, "next_atom_beyond_those_A": 3.26, "Voronoi_volume_A3": 12.9, "Bader_charge_e": -0.71}, "top_over_its_two_ends_eV": {"r²SCAN": [0.66, 0.19]}, "top_over_the_lowest_form_eV": {"r²SCAN": 1.18}}], "lowest_route_along_[001]": {"hops_in_a_repeat": 3, "repeat_A": {"[001]": 3.58, "[1-30]": 0.0}, "highest_hop": 2, "migration_barrier_eV": {"r²SCAN": 1.08, "PBEsol": 1.11, "RPBE": 0.78}}, "lowest_route_along_[1-30]": {"highest_hop": 6, "migration_barrier_eV": {"r²SCAN": 1.18, "PBEsol": 1.24, "RPBE": 0.92}}}], "result": {"in the perfect crystal": {"carried_in_r²SCAN_by": "Pt in place of Cu, with one Cu vacancy", "activation_energy_eV": {"r²SCAN": 2.31, "PBEsol": 2.43, "RPBE": 2.05}}, "along [001]": {"carried_in_r²SCAN_by": "Pt as an interstitial, or on a site beside an interstitial Cu atom", "activation_energy_eV": {"r²SCAN": 1.39, "PBEsol": 1.41, "RPBE": 1.07}}, "along [1-30]": {"carried_in_r²SCAN_by": "Pt as an interstitial, or on a site beside an interstitial Cu atom", "activation_energy_eV": {"r²SCAN": 1.49, "PBEsol": 1.55, "RPBE": 1.21}}, "segregation_energy_eV_negative_if_bound": {"r²SCAN": -0.37, "PBEsol": -0.37, "RPBE": -0.2}, "easiest_top_over_the_lowest_state_in_the_perfect_crystal_eV": {"r²SCAN": 1.02, "PBEsol": 1.04, "RPBE": 0.87}, "easiest_direction_less_the_perfect_crystal_eV": {"r²SCAN": -0.92, "PBEsol": -1.01, "RPBE": -0.98}, "agreement": "The methods agree on the sign. In r²SCAN, PBEsol and RPBE the activation energy is lower along the boundary. They span 0.09 eV, or 9% of the largest.", "with_the_segregation_energy_counted": {"about": "That difference plus the segregation energy is the change in the activation energy of the flux of Pt, while it's dilute and in equilibrium with the perfect crystal. A strongly bound one soon fills its sites, and then gains less.", "easiest_direction_less_the_perfect_crystal_eV": {"r²SCAN": -1.29, "PBEsol": -1.39, "RPBE": -1.18}, "agreement": "The methods agree on the sign. In r²SCAN, PBEsol and RPBE that flux has a lower activation energy along the boundary. They span 0.21 eV, or 15% of the largest."}, "log10_rates": {"about": "The common logarithm of (kT/h) exp(−E/kT), per second, with that activation energy as E. The prefactor is assumed, and entropies and correlation are left out, so it may be off by a few powers of ten.", "at_100_C": {"easiest direction": {"r²SCAN": -5.9, "PBEsol": -6.2, "RPBE": -1.6, "spread": 4.6}, "perfect crystal": {"r²SCAN": -18.3, "PBEsol": -19.9, "RPBE": -14.8, "spread": 5.1}}, "at_400_C": {"easiest direction": {"r²SCAN": 2.7, "PBEsol": 2.6, "RPBE": 5.1, "spread": 2.5}, "perfect crystal": {"r²SCAN": -4.1, "PBEsol": -5.0, "RPBE": -2.2, "spread": 2.8}}}}, "structures": {"of": "Pt as an interstitial, or on a site beside an interstitial Cu atom, at the boundary, relaxed in r²SCAN", "cell_A": [[7.1513, 5.6536, 0.0], [-7.1513, 5.6536, 0.0], [0.0, 0.0, 23.2678]], "boundary_at_z_A": 11.63, "symbols": "Cu Cu Cu Cu Cu Cu Cu Cu Cu Cu Cu Cu Cu Cu Cu Cu Cu Cu Cu Cu Cu Cu Cu Cu Cu Cu Cu Cu Cu Cu Cu Cu Cu Cu Cu Cu Cu Cu Cu Cu Cu Cu Cu Cu Cu Cu Cu Cu Cu Cu Cu Cu Cu Cu Cu Cu Cu Cu Cu Cu Cu Cu Cu Cu Cu Cu Cu Cu Cu Cu Cu Cu Cu Cu Cu Cu Cu Cu Cu Cu Cu Cu Cu Cu Cu Cu Cu Cu Cu Cu Cu Cu Cu Cu Cu Cu Cu Cu Cu Cu Cu Cu Cu Cu Cu Cu Cu Cu Cu Cu Cu Cu Cu Cu Cu Cu Cu Cu Cu Cu Cu Cu Cu Cu Cu Cu Cu Cu Cu Cu Cu Cu Cu Cu Cu Cu Cu Cu Cu Cu Cu Cu Cu Cu Cu Cu Cu Cu Cu Cu Cu Cu Cu Cu Cu Cu Cu Cu Cu Cu Pt", "lowest_form_A": [[-0.89, 10.37, 0.0], [-2.68, 6.55, 0.0], [-2.68, 8.78, 1.15], [-0.89, 7.06, 1.56], [-0.89, 7.06, 21.7], [-2.68, 8.78, 22.12], [2.68, 4.71, 0.0], [0.89, 0.9, 0.0], [0.89, 3.13, 1.15], [2.68, 1.4, 1.56], [2.68, 1.4, 21.7], [0.89, 3.13, 22.12], [2.68, 10.37, 0.0], [0.89, 6.55, 0.0], [0.89, 8.78, 1.15], [2.68, 7.06, 1.56], [2.68, 7.06, 21.7], [0.89, 8.78, 22.12], [6.26, 10.37, 0.0], [4.47, 6.55, 0.0], [4.47, 8.78, 1.15], [6.26, 7.06, 1.56], [6.26, 7.06, 21.7], [4.47, 8.78, 22.12], [-2.68, 11.01, 2.09], [-0.89, 9.35, 2.69], [-2.68, 7.61, 3.27], [-0.89, 5.93, 3.81], [-2.68, 9.89, 4.38], [-0.89, 8.2, 4.95], [-2.68, 6.5, 5.49], [-0.9, 10.46, 6.08], [-2.68, 8.75, 6.65], [-0.91, 7.06, 7.2], [-2.68, 11.03, 7.82], [-0.91, 9.33, 8.32], [-2.68, 7.58, 8.95], [-0.86, 5.95, 9.51], [-2.68, 9.84, 10.09], [-0.83, 8.16, 10.48], [-0.82, 10.34, 11.63], [-0.83, 8.16, 12.79], [-2.68, 9.84, 13.18], [-0.85, 5.95, 13.76], [-2.68, 7.57, 14.32], [-0.91, 9.33, 14.95], [-2.68, 11.02, 15.45], [-0.91, 7.05, 16.07], [-2.68, 8.75, 16.62], [-0.9, 10.46, 17.19], [-2.68, 6.5, 17.78], [-0.89, 8.19, 18.32], [-2.68, 9.89, 18.89], [-0.89, 5.93, 19.45], [-2.68, 7.61, 19.99], [-0.89, 9.35, 20.57], [-2.68, 11.01, 21.17], [0.9, 5.36, 2.09], [2.68, 3.7, 2.69], [0.89, 1.95, 3.28], [2.68, 0.28, 3.82], [0.9, 4.24, 4.38], [2.68, 2.54, 4.95], [0.88, 0.84, 5.53], [2.7, 4.8, 6.08], [0.9, 3.11, 6.62], [2.7, 1.4, 7.2], [0.9, 5.36, 7.76], [2.7, 3.68, 8.32], [0.93, 1.94, 8.82], [2.65, 0.3, 9.51], [0.9, 4.26, 10.01], [2.62, 2.51, 10.48], [0.95, 0.84, 11.63], [2.61, 4.68, 11.63], [2.62, 2.51, 12.79], [0.9, 4.25, 13.26], [2.64, 0.29, 13.76], [0.93, 1.94, 14.45], [2.7, 3.67, 14.95], [0.9, 5.36, 15.5], [2.7, 1.4, 16.07], [0.9, 3.1, 16.64], [2.7, 4.8, 17.19], [0.89, 0.84, 17.74], [2.68, 2.54, 18.32], [0.9, 4.24, 18.89], [2.68, 0.28, 19.45], [0.89, 1.95, 19.98], [2.68, 3.7, 20.57], [0.9, 5.36, 21.18], [0.89, 11.01, 2.09], [2.68, 9.35, 2.7], [0.9, 7.61, 3.28], [2.69, 5.93, 3.82], [0.89, 9.9, 4.38], [2.69, 8.19, 4.96], [0.9, 6.49, 5.53], [2.68, 10.46, 6.06], [0.89, 8.76, 6.62], [2.71, 7.06, 7.24], [0.89, 11.01, 7.76], [2.68, 9.34, 8.31], [0.87, 7.59, 8.82], [2.68, 5.91, 9.52], [0.9, 9.91, 10.01], [2.48, 8.12, 10.45], [0.84, 6.49, 11.64], [2.71, 10.33, 11.63], [2.48, 8.12, 12.81], [0.9, 9.91, 13.26], [2.68, 5.91, 13.75], [0.87, 7.59, 14.44], [2.68, 9.34, 14.96], [0.89, 11.01, 15.5], [2.71, 7.05, 16.03], [0.89, 8.76, 16.65], [2.68, 10.45, 17.2], [0.9, 6.49, 17.74], [2.69, 8.19, 18.3], [0.89, 9.89, 18.89], [2.68, 5.93, 19.45], [0.9, 7.61, 19.98], [2.68, 9.35, 20.57], [0.89, 11.01, 21.18], [4.47, 11.01, 2.1], [6.26, 9.35, 2.7], [4.47, 7.61, 3.28], [6.26, 5.93, 3.82], [4.47, 9.89, 4.38], [6.25, 8.19, 4.96], [4.47, 6.49, 5.53], [6.26, 10.46, 6.06], [4.47, 8.75, 6.66], [6.23, 7.06, 7.24], [4.47, 11.04, 7.72], [6.27, 9.34, 8.31], [4.47, 7.63, 9.02], [6.26, 5.91, 9.52], [4.47, 8.52, 11.64], [6.46, 8.12, 10.45], [4.47, 6.23, 11.63], [6.24, 10.33, 11.63], [6.46, 8.11, 12.81], [4.47, 10.05, 13.38], [6.26, 5.91, 13.75], [4.47, 7.63, 14.24], [6.27, 9.34, 14.96], [4.47, 11.04, 15.55], [6.23, 7.05, 16.02], [4.47, 8.75, 16.6], [6.26, 10.45, 17.2], [4.47, 6.49, 17.74], [6.25, 8.19, 18.3], [4.47, 9.89, 18.89], [6.26, 5.93, 19.45], [4.47, 7.6, 19.98], [6.26, 9.35, 20.57], [4.47, 11.01, 21.17], [-2.68, 4.39, 9.89], [-2.68, 6.64, 11.63]], "top_of_the_easiest_route_A": [[-0.89, 10.37, 0.0], [-2.68, 6.55, 0.0], [-2.68, 8.78, 1.15], [-0.89, 7.06, 1.56], [-0.89, 7.06, 21.7], [-2.68, 8.78, 22.12], [2.68, 4.71, 0.0], [0.89, 0.9, 0.0], [0.89, 3.13, 1.15], [2.68, 1.4, 1.56], [2.68, 1.4, 21.7], [0.89, 3.13, 22.12], [2.68, 10.37, 0.0], [0.89, 6.55, 0.0], [0.89, 8.78, 1.15], [2.68, 7.06, 1.56], [2.68, 7.06, 21.7], [0.89, 8.78, 22.12], [6.26, 10.37, 0.0], [4.47, 6.55, 0.0], [4.47, 8.78, 1.15], [6.26, 7.06, 1.56], [6.26, 7.06, 21.7], [4.47, 8.78, 22.12], [-2.69, 11.0, 2.08], [-0.89, 9.32, 2.69], [-2.68, 7.57, 3.27], [-0.89, 5.89, 3.81], [-2.68, 9.84, 4.34], [-0.89, 8.13, 4.93], [-2.68, 6.42, 5.5], [-0.89, 10.39, 6.02], [-2.69, 8.68, 6.58], [-0.89, 6.97, 7.18], [-2.68, 10.93, 7.74], [-0.89, 9.29, 8.2], [-2.76, 7.46, 8.76], [-0.89, 5.68, 9.37], [-2.64, 9.81, 10.01], [-2.75, 6.25, 11.27], [-0.89, 10.39, 11.7], [0.36, 8.28, 12.33], [-2.76, 10.24, 13.36], [-0.89, 6.23, 13.57], [-2.72, 7.76, 14.51], [-0.89, 9.41, 14.84], [-2.68, 11.12, 15.56], [-0.89, 7.16, 16.05], [-2.68, 8.86, 16.67], [-0.89, 10.52, 17.19], [-2.67, 6.56, 17.74], [-0.89, 8.25, 18.33], [-2.68, 9.94, 18.91], [-0.89, 5.97, 19.45], [-2.68, 7.64, 19.98], [-0.89, 9.38, 20.58], [-2.68, 11.02, 21.18], [0.89, 5.34, 2.08], [2.68, 3.67, 2.69], [0.89, 1.92, 3.26], [2.68, 0.23, 3.8], [0.89, 4.18, 4.37], [2.68, 2.48, 4.92], [0.88, 0.76, 5.48], [2.69, 4.72, 6.04], [0.9, 3.0, 6.62], [2.65, 1.3, 7.16], [0.92, 5.23, 7.74], [2.7, 3.57, 8.3], [0.92, 1.83, 8.91], [2.65, 0.16, 9.46], [0.95, 4.06, 10.04], [2.77, 2.39, 10.51], [0.9, 0.96, 11.62], [2.78, 4.69, 11.61], [2.64, 2.61, 12.84], [0.86, 4.33, 13.18], [2.82, 0.41, 13.72], [0.9, 2.01, 14.37], [2.63, 3.81, 14.97], [0.84, 5.47, 15.46], [2.67, 1.48, 16.07], [0.88, 3.18, 16.62], [2.66, 4.87, 17.21], [0.9, 0.9, 17.77], [2.68, 2.59, 18.32], [0.89, 4.28, 18.9], [2.69, 0.31, 19.45], [0.9, 1.98, 20.0], [2.68, 3.72, 20.58], [0.89, 5.37, 21.18], [0.9, 11.0, 2.08], [2.69, 9.33, 2.69], [0.89, 7.57, 3.27], [2.68, 5.89, 3.8], [0.9, 9.84, 4.34], [2.69, 8.13, 4.92], [0.9, 6.42, 5.5], [2.68, 10.37, 6.04], [0.91, 8.68, 6.58], [2.72, 6.95, 7.15], [0.89, 10.93, 7.74], [2.68, 9.22, 8.3], [0.98, 7.46, 8.76], [2.72, 5.81, 9.46], [0.86, 9.81, 10.0], [2.61, 8.04, 10.51], [0.97, 6.24, 11.27], [2.6, 10.34, 11.61], [2.74, 8.26, 12.84], [0.98, 10.24, 13.36], [2.55, 6.06, 13.72], [0.94, 7.76, 14.51], [2.74, 9.46, 14.97], [0.9, 11.12, 15.56], [2.7, 7.13, 16.08], [0.9, 8.86, 16.67], [2.71, 10.53, 17.21], [0.89, 6.56, 17.74], [2.69, 8.25, 18.32], [0.9, 9.94, 18.91], [2.68, 5.97, 19.45], [0.9, 7.64, 19.98], [2.68, 9.38, 20.58], [0.9, 11.02, 21.18], [4.47, 11.0, 2.08], [6.26, 9.32, 2.7], [4.47, 7.57, 3.27], [6.26, 5.89, 3.78], [4.47, 9.84, 4.37], [6.26, 8.13, 4.95], [4.48, 6.42, 5.48], [6.26, 10.37, 6.07], [4.47, 8.65, 6.62], [6.26, 6.95, 7.21], [4.45, 10.88, 7.74], [6.26, 9.17, 8.28], [4.45, 7.49, 8.91], [6.26, 5.86, 9.51], [4.42, 9.71, 10.04], [6.26, 8.07, 10.46], [4.48, 6.61, 11.62], [6.26, 10.32, 11.57], [6.26, 8.21, 12.77], [4.51, 9.99, 13.18], [6.26, 6.06, 13.79], [4.48, 7.66, 14.37], [6.26, 9.43, 14.9], [4.53, 11.12, 15.46], [6.26, 7.15, 16.07], [4.49, 8.83, 16.62], [6.26, 10.52, 17.19], [4.48, 6.55, 17.77], [6.26, 8.25, 18.33], [4.48, 9.94, 18.9], [6.26, 5.96, 19.46], [4.47, 7.64, 20.0], [6.26, 9.38, 20.58], [4.47, 11.02, 21.18], [-2.13, 8.28, 12.33], [-0.89, 7.94, 10.3]]}, "run_times": ["search for forms and paths on the learned potential PET-MAD, 18 runs (107 to 161 atoms): 3 to 2,982 s each on 8 vCPUs (AMD EPYC, Intel Xeon).", "search for forms and paths on the learned potential PET-MAD, 2 runs (159 to 161 atoms): 1,432 to 5,635 s each on 16 vCPUs (AMD EPYC, Intel Xeon).", "r²SCAN relaxations of forms, paths and saddles in the DFT code, 70 runs (159 to 161 atoms): 105 to 1,656 s each on 16 vCPUs (AMD EPYC, Intel Xeon).", "r²SCAN single point, with a search for lower electronic states, in the DFT code, 20 runs (107 to 161 atoms): 41 to 91 s each on one H200.", "PBEsol stresses of the perfect crystal, for its lattice, in the DFT code (1 atoms): 4 s on 16 vCPUs (AMD EPYC).", "PBEsol single point, with a search for lower electronic states, in the DFT code, 12 runs (159 to 161 atoms): 22 to 34 s each on one H200.", "RPBE stresses of the perfect crystal, for its lattice, in the DFT code (1 atoms): 5 s on 16 vCPUs (AMD EPYC).", "RPBE single point, with a search for lower electronic states, in the DFT code, 12 runs (159 to 161 atoms): 23 to 37 s each on one H200.", "r²SCAN single point, with a search for lower electronic states, in the DFT code, 18 runs (108 to 161 atoms): 474 to 2,187 s each on 16 vCPUs (AMD EPYC, Intel Xeon).", "PBEsol single point, with a search for lower electronic states, in the DFT code (160 atoms): 453 s on 16 vCPUs (AMD EPYC).", "RPBE single point, with a search for lower electronic states, in the DFT code (160 atoms): 482 s on 16 vCPUs (AMD EPYC).", "r²SCAN relaxations of forms, paths and saddles in the DFT code, 5 runs (107 to 108 atoms): 141 to 454 s each on 8 vCPUs (AMD EPYC).", "PBEsol single point, with a search for lower electronic states, in the DFT code, 5 runs (107 to 108 atoms): 311 to 444 s each on 8 vCPUs (AMD EPYC).", "RPBE single point, with a search for lower electronic states, in the DFT code, 5 runs (107 to 108 atoms): 333 to 467 s each on 8 vCPUs (AMD EPYC).", "r²SCAN single point, with a search for lower electronic states, in the DFT code (107 atoms): 39 s on one H100."]}